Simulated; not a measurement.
{"formula": "Cm2Se2S", "space_group": "Cmcm", "property": "magnetic ground state among collinear orders", "method": {"name": "r²SCAN+rVV10", "program": "dft", "known_error": "On compounds of Ce, Yb and the actinides in our tests, it told rightly whether a magnet has a net moment or is an antiferromagnet in 29 of 41, and gave moments to 30 of 43 that have no magnetic order."}, "notes": ["The moments are spins alone, and a site's is that within a sphere whose radius is about 0.4 of its atom's shortest bond.", "A label such as Cm1 counts that element's sites, in the structure's order.", "The values with spin–orbit coupling rest on a further run, with no atom moved and the spins started along c. All the others leave it out.", "Nearly all the compounds of Cm from which the hull is built are copies of like elements' compounds, so a missing competing phase is likelier than usual."], "caution": "Some of these results are doubtful; see the notes after them.", "values": {"magnetic_order": "ferrimagnetic", "kind_of_order_is_decided_in_this_method": true, "net_moment_μB_per_formula_unit": 0.0, "site_moments_μB": {"Cm1": 6.65, "Cm2": -6.7}, "with_spin_orbit": {"sizes_of_spin_moments_μB": {"Cm": 6.5}}, "without_it_on_the_same_k_points": {"sizes_of_spin_moments_μB": {"Cm": 6.68}}, "list_of_orders": [{"order": "the ground state's order (spins opposed in none of the Cm1–Cm1 pairs at 4.04 Å, all of the Cm1–Cm2 pairs at 4.22 Å, all at 4.47 Å, all at 5.84 Å and none of the Cm1–Cm1 pairs at 6.95 Å)", "energy_meV_per_magnetic_atom": -11.4}, {"order": "spins opposed in none of the Cm1–Cm1 pairs at 4.04 Å, none of the Cm1–Cm2 pairs at 4.22 Å, all at 4.47 Å, none at 5.84 Å and all of the Cm1–Cm1 pairs at 6.95 Å", "energy_meV_per_magnetic_atom": -8.3}, {"order": "spins opposed in none of the Cm1–Cm1 pairs at 4.04 Å, half of the Cm1–Cm2 pairs at 4.22 Å, half at 4.47 Å, half at 5.84 Å and all of the Cm1–Cm1 pairs at 6.95 Å", "energy_meV_per_magnetic_atom": -7.1}, {"order": "parallel spins", "energy_meV_per_magnetic_atom": 0}]}, "structure": {"cell": {"a": 4.04, "b": 13.298, "c": 9.614}, "sites": [["Cm", "4a", 0, 0, 0], ["Cm", "4c", 0, 0.2612, 0.25], ["Se", "8f", 0, 0.3515, 0.5662], ["S", "4c", 0, 0.9032, 0.25]], "relaxed_in": "r²SCAN+rVV10", "starting_structure": "a guess, made by putting other elements into another crystal's structure, with its cell estimated from like compounds, by learned potentials and a fit to DFT's volumes"}, "ground_state": {"method": "r²SCAN+rVV10", "program": "dft", "energy_above_hull_meV_per_atom": 14}, "notes_on_the_results": {"notes": ["By their coarse meshes of k-points, the list's energies can be several meV off.", "Its opposed Cm moments are equal, as in an antiferromagnet, and it counts as ferrimagnetic only because no symmetry relates their sites. Spins are parallel out to 4.04 Å, and opposed in all of the Cm1–Cm2 pairs at 4.22 Å and in all at 4.47 Å. The pairs that Se bridges at over 140° are Cm–Se–Cm at 5.84 Å (157°), all opposed.", "This is the lowest state found from 11 collinear starts. The list's distances and energies, per Cm, are from rougher runs with fewer k-points, on the structure relaxed from parallel spins. With the full k-points, and relaxed only where that promised a gain, this state lies 11.4 meV per Cm below parallel spins. Relaxing this order promised next to no gain, so its structure is the one to which the parallel start relaxed. The list leaves out further states, from −6.8 up.", "At its size, the gap in r²SCAN+rVV10 is typically 20 to 40% too narrow, by our tests, and can be under half the real one."]}}